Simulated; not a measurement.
{"material": "P6₃/mmc Ti₂AlC(0001) on Fm-3m MgO(100)", "family": "metals on semiconductors and insulators", "design": {"substrate": "MgO", "film": "Ti2AlC", "fit": 1}, "method": "One abrupt interface between two stoichiometric slabs in vacuum, at 0 K, with the film strained to the substrate. Indices are on the axes of each space group's standard setting. Each crystal was relaxed beforehand in r²SCAN+rVV10 in VASP. The learned potential PET-MAD ranked its faces and endings, and with D3 chose the arrangement, and but for magnetic metals and some other magnets set the film's thinning and inner displacements and each slab's far face, which DFT holds as they are. r²SCAN+rVV10 in our DFT code (PAW, 480 eV, dipole correction) relaxed up to 6 Å on each side of the interface, and the same atoms of each slab alone, for up to three pairs of endings. The values are those of the pair with the highest work of separation less the cost of its two cuts, which is the potential's less what the bare slabs gain in DFT. Band edges are those of the unstrained bulk crystals in HSE06, plus any spin–orbit shift from r²SCAN in VASP, lined up by the atoms' potentials in each slab's middle, and followed to the interface along any field there.", "check_against_measurements": {"summary": "The barriers were compared with published measurements on 249 pairs, whatever face was measured and with a pair's two barriers related by its measured gap, and were 0.45 eV off for electrons and 0.53 for holes (root mean square), with the largest misses on wide gaps. Their differences between two substrates under one metal beat predicting none, though for electrons only narrowly without the gaps of over 5 eV, but those between two metals on one substrate didn't: they were 0.44 eV off against 0.38, though 70% of those measured at 0.2 eV or more had the right sign. The works were compared with those of 62 pairs, mostly from liquid drops on ceramics or glass and then raised by 28% (the median by which the solid metals' calculated surface energies exceed their liquids' measured surface tensions), and were 0.76 J/m² too high on average, most of all on nitrides, SiC and diamond, and their differences were worse than predicting none (1.04 against 0.54 J/m²). The dipole is unchecked. Where two metals' barriers were calculated to differ by 0.65 eV or more, the measured difference was typically a third of that, so a ranking of metals is the calculation's, and may not hold in real contacts. The 25 electron barriers that were calculated at 0.6 eV or less, with 1.5 eV or more for holes, were 0.5 eV too low on average. About a fifth of the library was added after this comparison: most of its magnets, ordered alloys and semimetals, every crystal of over 24 atoms, and those with Pr, Nd or a noble gas. Eleven electron barriers with those metals, seven of them Cr's, were then 0.77 eV off, or 0.43 without Cr on BN, which was 2.2 eV too low. Three more were stopped unfinished.", "properties": {"electron barrier": {"bar": "missed, with an error in a change of substrate of 0.63 eV, against a bar of 0.40 and 1.31 for predicting no change", "least_change_taken_as_resolved": "0.65 eV"}, "hole barrier": {"bar": "missed, with an error in a change of substrate of 0.80 eV, against a bar of 0.40 and 1.71 for predicting no change", "least_change_taken_as_resolved": "0.8 eV"}}, "failed": {"a barrier's change between two metals on one substrate": "an error of 0.44 eV, against a bar of 0.40 and 0.38 for predicting no change", "work of separation": "an error in a change of 1.04 J/m², against a bar of 0.45 and 0.54 for predicting no change"}}, "known_limit": "Against measurements of liquid metals on crystals with a gap, this method's works of separation did worse than predicting no change. They are those of ideal, clean faces, and can be many times the measured ones, above all on diamond, SiC and nitrides. Our DFT code often warns that a k-mesh, which is shifted off Γ, lacks the crystal's symmetry. For 107 bulk crystals with that warning, the HSE06 gaps were within 0.1 eV of VASP's. Its effect on the slabs is untested.", "warnings": ["Nothing tests how far the two crystals would react in time, or whether this interface could be grown. Other faces, endings or oxygen contents can give very different values."], "substrate": {"formula": "MgO", "space_group": "Fm-3m", "lattice_lengths_A": [4.185, 4.185, 4.185], "face": "(100)", "cells_in_the_ending": 1, "outer_planes_before_relaxing": "MgO, MgO at 2.1 Å", "on_the_relaxed_bare_face": "each element's outermost atom lies at a depth of 0.0 Å for O and 0.0 Å for Mg", "hse06_gap_eV": 6.69, "r2scan_rvv10_gap_without_spin_orbit_coupling_eV": 5.78, "spin_orbit_coupling_included": false, "bare_ionisation_energy_eV": 6.3, "bare_electron_affinity_eV": -0.39}, "film": {"formula": "Ti2AlC", "space_group": "P6_3/mmc", "lattice_lengths_A": [3.052, 3.052, 13.682], "face": "(0001)", "cells_in_the_ending": 1, "outer_planes_before_relaxing": "Ti, C at 1.1 Å, Ti at 2.3 Å", "on_the_relaxed_bare_face": "each element's outermost atom lies at a depth of 0.0 Å for Ti, 1.2 Å for C and 4.6 Å for Al", "note": "The lattice lengths are the unstrained crystal's, and the bare levels the strained film's.", "bare_work_function_eV": 4.77}, "fit": "8 cells of Ti₂AlC(0001) on 7 of MgO(100), with [11-20] along [011], in 61.3 Å² and 190 atoms; the film is strained by −2.0% and −3.0% in the plane and +1.4% along its normal", "values": {"electron_barrier_eV": 2.32, "hole_barrier_eV": 4.37, "work_of_separation_J_per_m2": 0.8, "shortest_distance_across_A": 2.39, "interface_dipole_eV": 2.84}, "standard_errors": {}, "definitions": {"electron_barrier_eV": "The substrate's conduction edge less the Fermi level.", "hole_barrier_eV": "The Fermi level less the substrate's valence edge.", "work_of_separation_J_per_m2": "The energy to part the interface into two relaxed slabs, with the film still strained.", "shortest_distance_across_A": "The shortest distance between an atom of the substrate and one of the film.", "interface_dipole_eV": "How far joining raises the film's levels against the substrate's, from where a common vacuum level puts them."}, "search": ["the learned potential PET-MAD, with D3's dispersion, relaxed 32 placings of 2 pairs of endings, and has a work of separation of 1.34 J/m² for this one", "MgO ends, before relaxing and in one cell of its face, in MgO, MgO at 2.1 Å", "Ti₂AlC ends, before relaxing and in one cell of its face, in Ti, C at 1.1 Å, Ti at 2.3 Å"], "other_endings": ["in the same DFT with Ti₂AlC ending in Al, Ti at 2.3 Å, which ranks 0.39 J/m² behind: electron barrier 2.45 eV, hole barrier 4.25 eV, dipole +2.14 eV and work of separation 0.40 J/m², with a bare work function of 4.19 eV for Ti₂AlC and Al–O nearest across (its joined cell's furthest atom, of O, moved 0.49 Å)"], "bonding": "shortest distance across 2.39 Å (Ti–O, the film's atom first); contacts within 1.17 times their covalent radii and 0.7 Å of both atoms' shortest: Ti–O 4.9 per nm² at 2.39–2.54 Å, Ti–Mg 19.6 per nm² at 2.83–3.07 Å", "structure": {"cell_A": [[2.959, 0.0, 0.0], [0.0, 20.713, 0.0], [0.0, 0.0, 44.8]], "symbols": "Mg O Mg O Mg O Mg O Mg O Mg O Mg O Mg O Mg O Mg O Mg O Mg O Mg O Mg O Mg O Mg O Mg O Mg O Mg O Mg O Mg O Mg O Mg O Mg O Mg O Mg O Mg O Mg O Mg O Mg O Mg O Mg O Mg O Mg O Mg O Mg O Mg O Mg O Mg O Mg O Mg O Mg O Mg O Mg O Mg O Mg O Mg O Mg O Mg O Mg O Mg O Mg O Mg O Mg O Mg O Mg O Mg O Mg O Mg O Mg O Mg O Mg O Mg O Al Ti C Ti Al Ti C Ti Al Ti C Ti Al Ti C Ti Al Ti C Ti Al Ti C Ti Al Ti C Ti Al Ti C Ti Al Ti C Ti Al Ti C Ti Al Ti C Ti Al Ti C Ti Al Ti C Ti Al Ti C Ti Al Ti C Ti Al Ti C Ti", "substrate_atoms": 126, "positions_from_the_learned_potential_A": [[2.96, 20.71, 6.99], [1.48, 1.48, 6.97], [1.48, 1.48, 9.08], [2.96, 20.71, 9.1], [2.96, 2.96, 11.17], [1.48, 1.48, 11.19], [1.48, 1.48, 13.27], [0.0, 2.96, 13.27], [0.0, 0.0, 15.37], [1.48, 1.48, 15.37], [1.48, 1.48, 17.46], [2.96, 0.0, 17.46], [0.0, 0.01, 19.55], [1.48, 1.49, 19.53], [1.48, 1.51, 21.63], [0.0, 0.04, 21.63], [0.0, 0.06, 23.75], [1.48, 1.57, 23.75], [2.96, 2.96, 6.99], [1.48, 4.44, 6.97], [1.48, 4.44, 9.08], [2.96, 2.96, 9.1], [2.96, 5.92, 11.17], [1.48, 4.44, 11.19], [1.48, 4.44, 13.27], [2.96, 5.92, 13.27], [0.0, 2.96, 15.37], [1.48, 4.44, 15.37], [1.48, 4.44, 17.46], [2.96, 2.96, 17.46], [0.0, 2.96, 19.53], [1.48, 4.44, 19.52], [1.48, 4.44, 21.6], [0.0, 2.98, 21.61], [0.0, 3.03, 23.71], [1.49, 4.44, 23.7], [2.96, 5.92, 6.99], [1.48, 7.4, 6.97], [1.48, 7.4, 9.08], [2.96, 5.92, 9.1], [2.96, 8.88, 11.17], [1.48, 7.4, 11.19], [1.48, 7.4, 13.27], [0.0, 8.88, 13.27], [2.96, 5.92, 15.37], [1.48, 7.4, 15.37], [1.48, 7.4, 17.46], [2.96, 5.92, 17.46], [0.0, 5.92, 19.53], [1.48, 7.39, 19.53], [1.48, 7.37, 21.62], [0.0, 5.9, 21.61], [0.0, 5.85, 23.71], [1.48, 7.33, 23.73], [2.96, 8.88, 6.99], [1.48, 10.36, 6.97], [1.48, 10.36, 9.08], [2.96, 8.88, 9.1], [2.96, 11.84, 11.17], [1.48, 10.36, 11.19], [1.48, 10.36, 13.27], [0.0, 11.84, 13.27], [0.0, 8.88, 15.37], [1.48, 10.36, 15.37], [1.48, 10.36, 17.46], [2.96, 8.88, 17.46], [0.0, 8.87, 19.54], [1.48, 10.35, 19.55], [1.48, 10.31, 21.64], [0.0, 8.84, 21.62], [0.01, 8.81, 23.75], [1.49, 10.23, 23.7], [2.96, 11.84, 6.99], [1.48, 13.32, 6.97], [1.48, 13.32, 9.08], [2.96, 11.84, 9.1], [2.96, 14.8, 11.17], [1.48, 13.32, 11.19], [1.48, 13.32, 13.27], [0.0, 14.8, 13.27], [0.0, 11.84, 15.37], [1.48, 13.32, 15.37], [1.48, 13.32, 17.46], [2.96, 11.84, 17.46], [0.0, 11.83, 19.57], [1.48, 13.31, 19.57], [1.48, 13.3, 21.7], [0.0, 11.81, 21.66], [0.01, 11.7, 23.76], [1.49, 13.27, 23.81], [2.96, 14.8, 6.99], [1.48, 16.27, 6.97], [1.48, 16.27, 9.08], [2.96, 14.79, 9.1], [2.96, 17.75, 11.17], [1.48, 16.27, 11.19], [1.48, 16.27, 13.27], [0.0, 17.75, 13.27], [0.0, 14.8, 15.37], [1.48, 16.27, 15.37], [1.48, 16.27, 17.46], [2.96, 14.8, 17.46], [0.0, 14.79, 19.58], [1.48, 16.28, 19.57], [1.48, 16.29, 21.7], [0.0, 14.8, 21.69], [0.0, 14.79, 23.82], [1.48, 16.33, 23.81], [2.96, 17.75, 6.99], [1.48, 19.23, 6.97], [1.48, 19.23, 9.08], [2.96, 17.75, 9.1], [2.96, 20.71, 11.17], [1.48, 19.23, 11.19], [1.48, 19.23, 13.27], [0.0, 20.71, 13.27], [0.0, 17.75, 15.37], [1.48, 19.23, 15.37], [1.48, 19.23, 17.46], [2.96, 17.75, 17.46], [0.0, 17.76, 19.57], [1.48, 19.24, 19.55], [1.48, 19.28, 21.64], [0.0, 17.79, 21.67], [0.0, 17.88, 23.77], [1.49, 19.36, 23.71], [0.02, 3.54, 37.83], [1.5, 4.4, 35.57], [0.02, 5.27, 34.39], [0.02, 3.54, 33.22], [1.49, 4.41, 30.95], [0.02, 3.53, 28.53], [0.02, 5.29, 27.38], [1.5, 4.43, 26.15], [1.5, 0.95, 37.83], [0.02, 1.81, 35.57], [1.5, 2.68, 34.39], [1.5, 0.95, 33.22], [0.02, 1.82, 30.95], [1.5, 0.92, 28.59], [1.5, 2.64, 27.33], [0.02, 1.7, 26.26], [0.02, 19.07, 37.83], [1.5, 19.94, 35.57], [0.02, 0.09, 34.39], [0.02, 19.08, 33.22], [1.49, 19.94, 30.95], [0.02, 19.08, 28.68], [0.02, 0.01, 27.44], [1.49, 19.76, 26.24], [1.5, 16.48, 37.83], [0.02, 17.35, 35.57], [1.5, 18.21, 34.39], [1.5, 16.49, 33.22], [0.02, 17.36, 30.95], [1.5, 16.48, 28.8], [1.5, 18.15, 27.56], [0.02, 17.22, 26.53], [0.02, 13.89, 37.83], [1.5, 14.76, 35.57], [0.02, 15.62, 34.39], [0.02, 13.9, 33.22], [1.49, 14.77, 30.95], [0.02, 13.9, 28.81], [0.02, 15.59, 27.67], [1.49, 14.77, 26.48], [1.5, 11.3, 37.83], [0.02, 12.17, 35.57], [1.5, 13.03, 34.39], [1.5, 11.31, 33.22], [0.02, 12.18, 30.95], [1.5, 11.3, 28.74], [1.5, 13.07, 27.64], [0.02, 12.29, 26.53], [0.02, 8.72, 37.83], [1.5, 9.58, 35.57], [0.02, 10.44, 34.39], [0.02, 8.72, 33.22], [1.49, 9.59, 30.95], [0.02, 8.75, 28.6], [0.02, 10.51, 27.53], [1.5, 9.8, 26.22], [1.5, 6.13, 37.83], [0.02, 6.99, 35.57], [1.5, 7.85, 34.39], [1.5, 6.13, 33.22], [0.02, 7.0, 30.95], [1.5, 6.14, 28.57], [1.5, 7.94, 27.38], [0.02, 7.1, 26.28]], "relaxed_positions_A": [[2.96, 20.71, 6.99], [1.48, 1.48, 6.97], [1.48, 1.48, 9.08], [2.96, 20.71, 9.1], [2.96, 2.96, 11.17], [1.48, 1.48, 11.19], [1.48, 1.48, 13.27], [0.0, 2.96, 13.27], [0.0, 0.0, 15.37], [1.48, 1.48, 15.37], [1.48, 1.48, 17.46], [2.96, 0.0, 17.46], [0.0, 0.01, 19.55], [1.48, 1.49, 19.55], [1.48, 1.5, 21.65], [0.0, 0.05, 21.65], [0.0, 0.04, 23.74], [1.48, 1.54, 23.86], [2.96, 2.96, 6.99], [1.48, 4.44, 6.97], [1.48, 4.44, 9.08], [2.96, 2.96, 9.1], [2.96, 5.92, 11.17], [1.48, 4.44, 11.19], [1.48, 4.44, 13.27], [2.96, 5.92, 13.27], [0.0, 2.96, 15.37], [1.48, 4.44, 15.37], [1.48, 4.44, 17.46], [2.96, 2.96, 17.46], [0.0, 2.96, 19.54], [1.48, 4.44, 19.55], [1.48, 4.44, 21.63], [0.0, 2.97, 21.65], [0.0, 3.02, 23.74], [1.48, 4.44, 23.74], [2.96, 5.92, 6.99], [1.48, 7.4, 6.97], [1.48, 7.4, 9.08], [2.96, 5.92, 9.1], [2.96, 8.88, 11.17], [1.48, 7.4, 11.19], [1.48, 7.4, 13.27], [0.0, 8.88, 13.27], [2.96, 5.92, 15.37], [1.48, 7.4, 15.37], [1.48, 7.4, 17.46], [2.96, 5.92, 17.46], [0.0, 5.92, 19.54], [1.48, 7.39, 19.55], [1.48, 7.38, 21.64], [0.0, 5.9, 21.64], [0.0, 5.86, 23.71], [1.48, 7.32, 23.82], [2.96, 8.88, 6.99], [1.48, 10.36, 6.97], [1.48, 10.36, 9.08], [2.96, 8.88, 9.1], [2.96, 11.84, 11.17], [1.48, 10.36, 11.19], [1.48, 10.36, 13.27], [0.0, 11.84, 13.27], [0.0, 8.88, 15.37], [1.48, 10.36, 15.37], [1.48, 10.36, 17.46], [2.96, 8.88, 17.46], [0.0, 8.87, 19.55], [1.48, 10.34, 19.56], [1.48, 10.32, 21.65], [0.0, 8.83, 21.65], [0.0, 8.83, 23.76], [1.48, 10.25, 23.74], [2.96, 11.84, 6.99], [1.48, 13.32, 6.97], [1.48, 13.32, 9.08], [2.96, 11.84, 9.1], [2.96, 14.8, 11.17], [1.48, 13.32, 11.19], [1.48, 13.32, 13.27], [0.0, 14.8, 13.27], [0.0, 11.84, 15.37], [1.48, 13.32, 15.37], [1.48, 13.32, 17.46], [2.96, 11.84, 17.46], [0.0, 11.84, 19.57], [1.48, 13.32, 19.57], [1.48, 13.31, 21.69], [0.0, 11.8, 21.66], [-0.0, 11.75, 23.75], [1.48, 13.28, 23.75], [2.96, 14.8, 6.99], [1.48, 16.27, 6.97], [1.48, 16.27, 9.08], [2.96, 14.79, 9.1], [2.96, 17.75, 11.17], [1.48, 16.27, 11.19], [1.48, 16.27, 13.27], [0.0, 17.75, 13.27], [0.0, 14.8, 15.37], [1.48, 16.27, 15.37], [1.48, 16.27, 17.46], [2.96, 14.8, 17.46], [0.0, 14.8, 19.58], [1.48, 16.28, 19.58], [1.48, 16.28, 21.72], [0.0, 14.81, 21.69], [0.0, 14.77, 23.83], [1.48, 16.33, 23.89], [2.96, 17.75, 6.99], [1.48, 19.23, 6.97], [1.48, 19.23, 9.08], [2.96, 17.75, 9.1], [2.96, 20.71, 11.17], [1.48, 19.23, 11.19], [1.48, 19.23, 13.27], [0.0, 20.71, 13.27], [0.0, 17.75, 15.37], [1.48, 19.23, 15.37], [1.48, 19.23, 17.46], [2.96, 17.75, 17.46], [0.0, 17.75, 19.57], [1.48, 19.25, 19.57], [1.48, 19.27, 21.66], [0.0, 17.78, 21.69], [0.0, 17.88, 23.78], [1.48, 19.36, 23.73], [0.02, 3.53, 37.88], [1.49, 4.4, 35.62], [0.01, 5.26, 34.44], [0.01, 3.54, 33.28], [1.49, 4.41, 31.01], [0.01, 3.54, 28.56], [0.01, 5.29, 27.36], [1.49, 4.39, 26.13], [1.5, 0.94, 37.88], [0.01, 1.81, 35.62], [1.49, 2.67, 34.44], [1.49, 0.95, 33.28], [0.01, 1.82, 31.01], [1.49, 0.91, 28.6], [1.49, 2.65, 27.37], [0.01, 1.73, 26.26], [0.02, 19.07, 37.88], [1.49, 19.93, 35.62], [0.01, 0.08, 34.44], [0.01, 19.07, 33.28], [1.49, 19.94, 31.01], [0.01, 19.08, 28.7], [0.01, 0.01, 27.41], [1.49, 19.74, 26.23], [1.5, 16.48, 37.88], [0.01, 17.34, 35.62], [1.49, 18.21, 34.44], [1.49, 16.48, 33.28], [0.01, 17.35, 31.01], [1.49, 16.47, 28.83], [1.49, 18.14, 27.57], [0.01, 17.21, 26.53], [0.02, 13.89, 37.88], [1.49, 14.75, 35.62], [0.01, 15.62, 34.44], [0.01, 13.89, 33.28], [1.49, 14.76, 31.01], [0.01, 13.9, 28.87], [0.01, 15.58, 27.7], [1.49, 14.73, 26.49], [1.5, 11.3, 37.88], [0.01, 12.17, 35.62], [1.49, 13.03, 34.44], [1.49, 11.31, 33.28], [0.01, 12.17, 31.01], [1.49, 11.29, 28.78], [1.49, 13.06, 27.72], [0.01, 12.3, 26.57], [0.02, 8.71, 37.88], [1.49, 9.58, 35.62], [0.01, 10.44, 34.44], [0.01, 8.72, 33.28], [1.49, 9.58, 31.01], [0.01, 8.73, 28.65], [0.01, 10.5, 27.55], [1.49, 9.76, 26.23], [1.5, 6.12, 37.88], [0.01, 6.99, 35.62], [1.49, 7.85, 34.44], [1.49, 6.13, 33.28], [0.01, 6.99, 31.01], [1.49, 6.12, 28.58], [1.49, 7.92, 27.43], [0.01, 7.13, 26.26]], "largest_force_eV_per_A": 0.031}, "run_times": ["structure search with the learned potential PET-MAD and D3 (190 atoms): 176 s on 16 vCPUs (Intel Xeon).", "r²SCAN+rVV10 potentials and edges of a bulk crystal in our DFT code (2 atoms): 6 s on 16 vCPUs (Intel Xeon).", "HSE06 band edges of a bulk crystal in our DFT code (2 atoms): 4 s on 16 vCPUs (AMD EPYC).", "r²SCAN+rVV10 relaxation of a slab in our DFT code, 5 runs (64 to 190 atoms): 62 to 2,556 s each on 16 vCPUs (AMD EPYC).", "r²SCAN+rVV10 single point of a slab in our DFT code, 5 runs (64 to 190 atoms): 55 to 408 s each on 16 vCPUs (AMD EPYC)."]}